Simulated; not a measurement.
{"film": "amorphous In–Ga–Zn oxide (In:Ga:Zn = 2:3:1)", "defect": "one added O", "series": "Added O atoms in amorphous In–Ga–Zn oxide (In:Ga:Zn = 2:3:1), from site to site", "method": "Plane-wave PAW DFT in our DFT code, at the one k-point (¼, ¼, ¼) and at the film's own fixed lattice. r²SCAN found the structures, with the middle of a smooth cutoff at 330 eV in the searches and then at 540 eV. HSE06, DD-PBE0 and HISS are single points at those structures, at 510 eV. DD-PBE0 has 1/ε∞ = 0.282 of exact exchange, by the film's calculated ε∞, and HISS is a double range-separated hybrid. An even number of electrons was relaxed without spin, and then tested for a lower magnetic state in r²SCAN, but in the hybrids only at a peroxide's saddles with a narrow gap. \"HSE06, relaxed\" is no single point, but has each structure converged again in HSE06. At each charge DFT relaxed starting structures about the site. Where a first round of those gave a form of the wanted sort, with an even number of electrons, a learned potential proposed more. The lowest form of that sort was taken, which needn't be the lowest in the cell. Where hops were searched, it then settled, step by step, into any lower minimum that it reaches with its charge kept, either over less than 0.2 eV or, if that minimum is no hop away, by a way no higher than its lowest hop. The film wasn't annealed about it. At −2 the added O is an oxide ion like the rest, and is taken to be the one that is left over when all O are matched to the perfect film's sites by the least movement. At 0 two O are bonded, as a peroxide. The first starts lay within about 3.5 Å of the chosen O, and were followed wherever they relaxed to. The charge −1, which has one hole within 4.2 Å of the added O, was searched from their forms. A single hole counts as trapped if two atoms have at least 0.45 of its spin in r²SCAN, by Hirshfeld's moments. r²SCAN tends to spread a hole, and to distort the film too little about it. It may find none where a hybrid would, and the hybrids' single points may bind one too weakly. That, or a missed form, would make the correlation energy U too low. So a hole was also relaxed in HSE06 directly, with the metals pushed back from one O near the defect, and the spin set there. It began from r²SCAN's lowest minimum, or from the form with no hole, and r²SCAN's starts may include its result. In \"HSE06, relaxed\", levels and comparisons between sites take the lower of the two forms, unless that hole went over 4.2 Å away. Where it's over 0.1 eV the lower, those comparisons leave out the other methods' values that involve this charge, as a film's means always do. They leave out those values in every method where HSE06's hole didn't stay at the defect, and r²SCAN's lies over 0.2 eV above one that spread or went elsewhere. A hop moves the defect by over 1.5 Å, or changes which anions are bonded to each other. It keeps its charge all the way, and in r²SCAN has a barrier back of at least 0.15 eV. Ways on which the charge leaves for a band weren't aimed at, and don't count. An oxide ion often moves by pushing on the next, so any O within 3 Å of it may make that move. But where the spare's own place moves no more than 1.5 Å, it's called a rearrangement, and isn't ranked among the ion's hops. A peroxide's paths were searched without spin, so a lower one on which its two holes part would be missed. A hop's barrier is r²SCAN's highest saddle over the start, with no zero-point energy or correction for images. Where it has several, those within 0.1 eV of that one were tested too, and some lower ones, as where its prefactor is large. So was every saddle at which a peroxide's bond is over 1.6 Å long, or shared with a third O, as the hybrids raise those. Its rate adds the waiting time over any of them that lengthens the wait by a quarter or more in some method. An untested one may still be the slowest. A rate is along that one way, and counts no time in any minimum but the start. A hop's end may fall further. A single hop may be undone, so these aren't the activation energies of diffusion. Climbing-image nudged elastic bands (NEBs) ran towards the likeliest neighbouring minima. A saddle was sought at each hump, and any that converged was relaxed down both sides, until saddles, or NEBs with no hump, joined the two ends, or a few rounds had run. The lowest hops found are given, with each sort of end in turn. Rates are from harmonic transition-state theory with quantum modes and no thermal expansion, times Skodje and Truhlar's tunnelling factor for a parabolic barrier. A prefactor is one saddle's rate divided by exp(−barrier/kT), so it includes the zero-point energy, which the barrier leaves out. Every method's rate has r²SCAN's prefactor, in which any other mode within 15 cm⁻¹ of zero counts as 15. The modes are the whole cell's, at the lower cutoff. Structures and charges are r²SCAN's. A way that was still unjoined after a few rounds of NEBs was dropped, unless those put it under every joined hop, in which case more were run. In, Ga and Zn count as bonded to O, F or N within 2.65, 2.35 and 2.5 Å, and to Cl within 0.35 more. Two anions are bonded within 2.1 Å, or 2.3 with Cl. A metal's count of O leaves out an added O₂. Its bond to O is broken or made if it passes that length by 0.15 Å on both sides.", "film's_making": "The film is modelled by 8 cubic, periodic and stoichiometric cells of 174 atoms, with no surface and no hydrogen of their own. A learned potential cooled each from a melt, at 10 K/ps from 1,900 to 700 K, at no pressure. r²SCAN relaxed the cells to zero pressure, though a cube keeps a shear stress of about 1 GPa, and aged them: it put a vacancy (neutral, and +2) or a proton at each O, or a hydride beside each metal atom, relaxed, undid that and relaxed again, and kept any form that was over 0.04 eV lower with no O–O or metal–metal bond. A wider search can still find lower ones. A sputtered or ALD film isn't made so, and its structure may differ.", "known_errors": "At 14 sites of seven such defects in two compositions, r²SCAN's search was repeated with about twice the starts and paths. Two, of F and Cl in an O's place, found lower starts and hadn't ended. Of the others' 14 lowest barriers, eight stayed within 0.05 eV, and six fell, by 3 to 23%, so a lower hop is often missed. Converged again in cells four times as large, in r²SCAN at the lower cutoff, 13 barriers moved by 0.06 eV (root mean square; 4% of their mean), and one of them by about 20%. Another, which moves 26 atoms, didn't converge there. At the same structures, 94 r²SCAN barriers, none of them O₂'s, differed in VASP by 0.05 eV (root mean square; 4% of their mean), and the oxide ion's by 9%. Against the RPA at the same structures, 131 barriers of F, Cl, N₂ and the oxide ion differed by 8% in r²SCAN, 4% in HSE06, 5% in DD-PBE0 and 14% in HISS (root mean squares, over their mean of 1.3 eV). But 31 of a peroxide were on average 5% under the RPA's in r²SCAN, and 28% over it in HSE06, 33% in DD-PBE0 and 55% in HISS. These defects' prefactors weren't tested, and nor was the harmonic approximation.", "lab_check": "We know of no measured barrier or rate that is surely this defect's, so these values are unchecked.", "cell": {"atoms": "In24 Ga36 Zn12 O102", "side_Å": 12.92, "film's_density_g/cm³": 5.81}, "site": "cell 8, site 117, an O that was chosen at random, apart from its cell's others", "charges": [{"charge": "−2", "start": {"it_is": "an oxide ion", "its_anions": [{"atom": "O", "its_metals_(and_how_many_O_each_has)": "Ga at 1.91 Å (5 O), In at 2.08 Å (5 O), In at 2.23 Å (6 O), In at 2.45 Å (6 O)", "Bader_charge_e": -1.27}]}, "other_charges'_lowest_forms,_with_electrons_at_the_conduction_edge": {"0": {"away_Å": 8.1, "over_this_start,_with_that_move_but_no_barrier_eV": {"r²SCAN": 2.4, "HSE06": 2.63, "DD-PBE0": 3.46, "HISS": 3.37, "HSE06, relaxed": 2.7}}, "−1": {"away_Å": 0.3, "over_this_start,_with_that_move_but_no_barrier_eV": {"r²SCAN": 1.45, "HSE06": 1.63, "DD-PBE0": 2.04, "HISS": 1.98, "HSE06, relaxed": 1.66}}}, "search": "43 relaxations at neighbouring places, 22 NEBs and 21 saddles, some of which may be the same", "hops": [{"hop": "the spare oxide ion moves on", "the_spare's_place_moves,_whichever_O_takes_it,_by_Å": 4.35, "saddles_on_the_way": 3, "film's_change": {"furthest_move": "O by 2.99 Å", "move_over_0.5_Å": "10 O, 1 Ga and 1 In", "bonds_broken": "7 In–O, 3 Ga–O and 1 Zn–O", "bonds_made": "5 In–O, 3 Ga–O and 1 Zn–O"}, "saddle": {"its_unstable_mode_moves_most": "O", "moving_O's_metals": "Ga at 1.99 Å (5 O), In at 2.10 Å (6 O), In at 2.13 Å (5 O)", "atoms_within_3.5_Å_of_the_moving_O_xyz": "O 0.00 0.00 0.00; Ga -1.64 1.05 -0.43; In 1.35 1.51 -0.56; In 0.44 -1.03 1.82; O -1.11 0.60 -2.24; O -0.57 2.61 -0.22; O -2.74 -0.49 -0.30; Ga -0.25 -1.03 -2.59; O 2.64 0.66 1.03; O 1.62 -2.32 0.78; O 0.45 0.73 2.93; O -1.40 -1.78 2.52; O -2.74 1.25 1.77", "imaginary_wavenumber_cm⁻¹": 63}, "end": {"it_is": "an oxide ion", "its_anions": [{"atom": "O", "its_metals_(and_how_many_O_each_has)": "Ga at 1.90 Å (6 O), In at 2.18 Å (6 O), In at 2.20 Å (5 O), In at 2.32 Å (6 O)", "Bader_charge_e": -1.31}]}, "end_over_the_start_eV": {"r²SCAN": 0.84, "HSE06": 0.71, "DD-PBE0": 0.68, "HISS": 0.65, "HSE06, relaxed": 0.71}, "barrier_eV": {"r²SCAN": 1.16, "HSE06": 1.1, "DD-PBE0": 1.09, "HISS": 1.14, "HSE06, relaxed": 1.11}, "barrier's_range_across_methods": {"eV": 0.07, "percent_of_their_mean": 6}, "zero-point_change_eV": 0.01, "rates": {"100 °C": {"prefactor_THz": 0.83, "log10_of_the_rate_per_second": {"r²SCAN": -3.7, "HSE06": -2.9, "DD-PBE0": -2.8, "HISS": -3.5, "HSE06, relaxed": -3.0}, "range_in_decades": 0.9}, "250 °C": {"prefactor_THz": 0.92, "log10_of_the_rate_per_second": {"r²SCAN": 0.8, "HSE06": 1.4, "DD-PBE0": 1.5, "HISS": 1.0, "HSE06, relaxed": 1.3}, "range_in_decades": 0.7}, "400 °C": {"prefactor_THz": 0.96, "log10_of_the_rate_per_second": {"r²SCAN": 3.3, "HSE06": 3.7, "DD-PBE0": 3.8, "HISS": 3.4, "HSE06, relaxed": 3.7}, "range_in_decades": 0.5}}}, {"hop": "the spare oxide ion moves on", "the_spare's_place_moves,_whichever_O_takes_it,_by_Å": 3.06, "saddles_on_the_way": 2, "film's_change": {"furthest_move": "O by 1.65 Å", "move_over_0.5_Å": "5 O, 1 Ga, 1 In and 1 Zn", "bonds_broken": "4 In–O, 3 Ga–O and 2 Zn–O", "bonds_made": "2 In–O, 3 Ga–O and 2 Zn–O"}, "saddle": {"its_unstable_mode_moves_most": "O", "moving_O's_metals": "Ga at 1.80 Å (4 O), In at 2.07 Å (6 O), In at 2.34 Å (6 O)", "atoms_within_3.5_Å_of_the_moving_O_xyz": "O 0.00 0.00 0.00; Ga 0.52 -0.13 1.72; In -0.84 -1.16 -1.49; In 1.91 1.00 -0.90; O 1.83 1.03 1.20; O -1.76 0.74 -1.52; Ga -1.07 2.14 -0.55; O 1.07 -0.36 -2.43; O -1.59 -2.45 0.06; O 0.60 2.76 -1.18; O 1.62 -1.60 2.09; O -0.50 0.54 3.04; O -1.37 2.65 1.18; O 1.61 -2.98 -0.82", "imaginary_wavenumber_cm⁻¹": 68}, "end": {"it_is": "an oxide ion", "its_anions": [{"atom": "O", "its_metals_(and_how_many_O_each_has)": "Ga at 1.80 Å (4 O), Ga at 1.92 Å (4 O), In at 2.12 Å (6 O)", "Bader_charge_e": -1.32}]}, "end_over_the_start_eV": {"r²SCAN": 1.09, "HSE06": 0.92, "DD-PBE0": 0.88, "HISS": 0.74, "HSE06, relaxed": 0.93}, "barrier_eV": {"r²SCAN": 1.25, "HSE06": 1.13, "DD-PBE0": 1.09, "HISS": 0.98, "HSE06, relaxed": 1.14}, "barrier's_range_across_methods": {"eV": 0.27, "percent_of_their_mean": 24}, "zero-point_change_eV": 0.04, "rates": {"100 °C": {"prefactor_THz": 2.1, "log10_of_the_rate_per_second": {"r²SCAN": -4.6, "HSE06": -2.9, "DD-PBE0": -2.4, "HISS": -0.9, "HSE06, relaxed": -3.1}, "range_in_decades": 3.7}, "250 °C": {"prefactor_THz": 2.9, "log10_of_the_rate_per_second": {"r²SCAN": 0.4, "HSE06": 1.6, "DD-PBE0": 1.9, "HISS": 3.0, "HSE06, relaxed": 1.5}, "range_in_decades": 2.6}, "400 °C": {"prefactor_THz": 3.4, "log10_of_the_rate_per_second": {"r²SCAN": 3.1, "HSE06": 4.1, "DD-PBE0": 4.4, "HISS": 5.2, "HSE06, relaxed": 4.0}, "range_in_decades": 2.0}}}], "barriers_of_the_other_hops_that_were_found,_in_r²SCAN_at_the_lower_cutoff_eV": [1.37, 1.4, 1.43, 1.6, 2.11], "notes": ["While its hops were searched, it settled 0.11 eV under the first search's lowest form, in r²SCAN, and they start from there."]}, {"charge": "0", "start": {"it_is": "a peroxide ion", "bonds": ["O–O at 1.461 Å"], "its_anions": [{"atom": "O", "its_metals_(and_how_many_O_each_has)": "In at 2.11 Å (7 O), In at 2.17 Å (6 O)", "Bader_charge_e": -0.68}, {"atom": "O", "its_metals_(and_how_many_O_each_has)": "In at 2.12 Å (6 O), In at 2.12 Å (6 O)", "Bader_charge_e": -0.7}]}, "other_charges'_lowest_forms,_with_electrons_at_the_conduction_edge": {"−1": {"away_Å": 8.0, "over_this_start,_with_that_move_but_no_barrier_eV": {"r²SCAN": -0.95, "HSE06": -0.99, "DD-PBE0": -1.42, "HISS": -1.39, "HSE06, relaxed": -1.04}}, "−2": {"away_Å": 8.1, "over_this_start,_with_that_move_but_no_barrier_eV": {"r²SCAN": -2.4, "HSE06": -2.63, "DD-PBE0": -3.46, "HISS": -3.37, "HSE06, relaxed": -2.7}}}, "search": "36 relaxations at neighbouring places, 11 NEBs and 14 saddles, some of which may be the same", "hops": [{"hop": "the peroxide moves whole", "saddles_on_the_way": 2, "film's_change": {"furthest_move": "O by 2.22 Å", "move_over_0.5_Å": "5 O", "bonds_broken": "3 In–O and 1 Zn–O", "bonds_made": "2 In–O, 2 Ga–O and 3 Zn–O"}, "saddle": {"its_unstable_mode_moves_most": "O", "bonds": ["O–O at 1.547 Å"], "its_anions": [{"atom": "O", "its_metals_(and_how_many_O_each_has)": "In at 2.11 Å (7 O), In at 2.30 Å (7 O)", "Bader_charge_e": -0.74}, {"atom": "O", "its_metals_(and_how_many_O_each_has)": "In at 2.05 Å (7 O), In at 2.46 Å (7 O), In at 2.60 Å (6 O)", "Bader_charge_e": -0.75}], "moving_O's_metals": "In at 2.05 Å (7 O), In at 2.46 Å (7 O), In at 2.60 Å (6 O)", "atoms_within_3.5_Å_of_the_moving_O_xyz": "O 0.00 0.00 0.00; O -1.33 0.78 0.17; In 0.33 1.05 1.73; In -2.05 -0.68 -1.17; In 0.86 -0.46 -2.41; O -0.37 -2.18 -1.41; O 2.51 0.19 -1.27; Ga 2.84 -0.45 0.44; O -1.05 0.36 -2.69; O 2.00 -0.52 2.09; Ga -1.29 -2.00 1.84; O -0.47 -0.78 2.91; O 0.46 2.99 0.54; O -2.73 -1.58 0.79; O 2.34 -2.33 0.13; O 0.00 -3.23 1.27", "imaginary_wavenumber_cm⁻¹": 115}, "end": {"it_is": "a peroxide ion", "bonds": ["O–O at 1.516 Å"], "its_anions": [{"atom": "O", "its_metals_(and_how_many_O_each_has)": "In at 2.13 Å (6 O), In at 2.14 Å (7 O), Ga at 2.18 Å (5 O)", "Bader_charge_e": -0.77}, {"atom": "O", "its_metals_(and_how_many_O_each_has)": "Ga at 2.21 Å (6 O), In at 2.22 Å (7 O), In at 2.28 Å (6 O)", "Bader_charge_e": -0.71}]}, "end_over_the_start_eV": {"r²SCAN": 0.14, "HSE06": 0.12, "DD-PBE0": 0.12, "HISS": 0.15, "HSE06, relaxed": 0.11}, "barrier_eV": {"r²SCAN": 0.73, "HSE06": 0.75, "DD-PBE0": 0.77, "HISS": 0.84, "HSE06, relaxed": 0.75}, "barrier's_range_across_methods": {"eV": 0.11, "percent_of_their_mean": 14}, "zero-point_change_eV": -0.01, "rates": {"100 °C": {"prefactor_THz": 2.3, "log10_of_the_rate_per_second": {"r²SCAN": 2.5, "HSE06": 2.2, "DD-PBE0": 2.0, "HISS": 1.0, "HSE06, relaxed": 2.3}, "range_in_decades": 1.4}, "250 °C": {"prefactor_THz": 2.1, "log10_of_the_rate_per_second": {"r²SCAN": 5.3, "HSE06": 5.1, "DD-PBE0": 4.9, "HISS": 4.2, "HSE06, relaxed": 5.1}, "range_in_decades": 1.0}, "400 °C": {"prefactor_THz": 2.1, "log10_of_the_rate_per_second": {"r²SCAN": 6.8, "HSE06": 6.7, "DD-PBE0": 6.6, "HISS": 6.0, "HSE06, relaxed": 6.7}, "range_in_decades": 0.8}}}], "barriers_of_the_other_hops_that_were_found,_in_r²SCAN_at_the_lower_cutoff_eV": [0.78, 0.94, 1.12, 1.42, 1.53], "notes": ["r²SCAN's search also met a minimum 0.16 eV under the start, with the defect 3.1 Å away and 4 of the atoms moved by over 0.5 Å.", "In r²SCAN, HSE06, DD-PBE0, HISS and relaxed HSE06, another charge's lowest form lies under the top of every hop that was found, so it may sooner change its charge in a film that has free electrons. Doing so in place may take more."]}], "note_on_the_runs": "A run of rough relaxations has up to four, with the time of all and the steps of the longest.", "run_times": ["rough r²SCAN relaxations of a search, in our DFT code, 21 runs (175 atoms): 306 to 1,149 s each on 4 vCPUs (AMD EPYC, AMD EPYC 9755, Intel Xeon).", "rough r²SCAN bands, with their saddles and descents, in our DFT code, 33 runs (175 atoms): 235 to 6,476 s each on 4 vCPUs (AMD EPYC, AMD EPYC 9755, Intel Xeon).", "r²SCAN saddle search and single point, in our DFT code, 3 runs (175 atoms): 293 to 362 s each on 8 vCPUs (AMD EPYC, AMD EPYC 9755).", "single points in HSE06, DD-PBE0, HISS, with the search for lower states, in our DFT code, 6 runs (175 atoms): 39 to 57 s each on one H100.", "HSE06 saddle search and single point, in our DFT code, 3 runs (175 atoms): 29 to 38 s each on one H100.", "r²SCAN relaxation and single point, in our DFT code, 3 runs (175 atoms): 216 to 310 s each on 8 vCPUs (AMD EPYC, AMD EPYC 9755).", "HSE06 relaxation and single point, in our DFT code, 3 runs (175 atoms): 22 to 24 s each on one H100.", "the whole cell's rough r²SCAN force constants, by finite differences, in our DFT code, 5 runs (175 atoms): 187 to 220 s each on one H100."]}